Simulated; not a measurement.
{"formula": "Ba2PmAg5S6", "space_group": "C2/m", "property": "band gap", "method": {"name": "HSE06, without phonons or spin–orbit coupling", "program": "our DFT code", "known_error": "In our tests on 80 compounds of Cu or Ag, HSE06 missed the measured gap by 0.35 eV on average, and was usually too narrow."}, "notes": ["Real 4f levels can lie within the gap, and absorb light below it.", "Coordinates of k are in the reciprocal axes of the conventional cell.", "The remaining notes are on the crystal's structure and ground state.", "Pm is calculated as trivalent, with its 4f electrons held in the core, so their moment and levels are left out. Its PAW file is pslibrary's, regenerated with an added f projector that was set by agreement with VASP."], "structure": {"cell": {"a": 14.005, "b": 4.222, "c": 11.225, "beta": 94.84}, "sites": [["Ag", "2a", 0, 0, 0], ["Ag", "4i", 0.0189, 0, 0.2539], ["Ag", "4i", 0.3555, 0, 0.0381], ["Ba", "4i", 0.252, 0, 0.7063], ["Pm", "2d", 0, 0.5, 0.5], ["S", "4i", 0.1293, 0, 0.4506], ["S", "4i", 0.158, 0, 0.1006], ["S", "4i", 0.4131, 0, 0.2616]], "relaxed_in": "r²SCAN", "starting_structure": "a guess, made by putting other elements into another crystal's structure, and relaxing or resizing it with learned potentials"}, "values": {"band_gap_eV": 2.13, "gap_type": "indirect", "valence_top_at": "Γ", "conduction_bottom_at": "zone-boundary point k = (1, 0, −0.5)", "least_direct_gap_eV": 2.32, "least_direct_gap_at": "zone-boundary point k = (1, 0, −0.5)"}, "ground_state": {"method": "r²SCAN", "program": "our DFT code", "energy_above_hull_meV_per_atom": 0, "band_gap_eV": 1.53, "magnetic_order_without_4f_moments": "none"}, "run_times": {"this_property": ["Our DFT code, HSE06 single point with band energies (14 atoms, 36 k-points, bands at 3 k-points): 3.0 min on 16 vCPUs (Intel Xeon)."]}}